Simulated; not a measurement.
{"material": "R3m GeTe(11-20) on Fd-3m La₂Hf₂O₇(110)", "family": "junctions of semiconductors and insulators", "design": {"substrate": "La2Hf2O7", "film": "GeTe", "fit": 1}, "method": "One abrupt interface between two stoichiometric slabs in vacuum, at 0 K, with the film strained to the substrate. Indices are on the axes of each space group's standard setting. Each crystal was relaxed beforehand in r²SCAN+rVV10 in VASP. The learned potential PET-MAD ranked its faces and endings, and with D3 chose the arrangement, and but for magnetic metals and some other magnets set the film's thinning and inner displacements and each slab's far face, which DFT holds as they are. r²SCAN+rVV10 in our DFT code (PAW, 480 eV, dipole correction) relaxed up to 6 Å on each side of the interface, and the same atoms of each slab alone, for up to three pairs of endings. The values are those of the pair with the highest work of separation less the cost of its two cuts, which is the potential's less what the bare slabs gain in DFT. Band edges are those of the unstrained bulk crystals in HSE06, plus any spin–orbit shift, lined up by the atoms' potentials in each slab's middle, and followed to the interface along any field there. The spin–orbit shifts of GeTe are HSE06's own, on that build. They're how far the whole zone's edges move, against the mean potential, when the coupling is turned on. The spin–orbit shifts of La₂Hf₂O₇ are from r²SCAN in VASP.", "check_against_measurements": {"summary": "The valence offsets were compared with published measurements on 103 pairs, whatever face was measured, and the conduction offsets on 40, many of them derived from measured gaps. They were 0.91 and 0.93 eV off (root mean square). Half of the valence offsets were within 0.38 eV, but 19 missed by over 1 eV, and the worst by 3.9 eV. Sorted afterwards, those with a face that is said to be made neutral by a partly filled plane, or with a warning of a field, did no better than predicting no change, and those with a gap of over 6 eV were about 1.2 eV off. The work and the dipole are unchecked. About a fifth of the library was added after this comparison: most of its magnets, ordered alloys and semimetals, every crystal of over 24 atoms, and those with Pr, Nd or a noble gas.", "properties": {"valence offset": {"bar": "missed, with a mean error in a change of 0.92 eV, against a bar of 0.35 and 1.76 for predicting no change", "least_change_taken_as_resolved": "0.95 eV"}, "conduction offset": {"bar": "missed, with a mean error in a change of 0.70 eV, against a bar of 0.35 and 1.42 for predicting no change", "least_change_taken_as_resolved": "0.95 eV"}}}, "known_limit": "Our DFT code often warns that a k-mesh, which is shifted off Γ, lacks the crystal's symmetry. For 107 bulk crystals with that warning, the HSE06 gaps were within 0.1 eV of VASP's. Its effect on the slabs is untested.", "warnings": ["Nothing tests how far the two crystals would react in time, or whether this interface could be grown. Other faces, endings or oxygen contents can give very different values."], "caution": "Some of these results are doubtful; see the notes after them.", "substrate": {"formula": "La2Hf2O7", "space_group": "Fd-3m", "lattice_lengths_A": [10.736, 10.736, 10.736], "face": "(110)", "cells_in_the_ending": 1, "outer_planes_before_relaxing": "O₂, LaHf at 0.3 Å, O₂ at 0.7 Å, La₂Hf₂O₆ at 2.2 Å (the cut goes through a plane of O₄, and leaves it partly filled, with O₂)", "on_the_relaxed_bare_face": "each element's outermost atom lies at a depth of 0.0 Å for O, 0.2 Å for La and 0.3 Å for Hf", "hse06_gap_eV": 5.9, "r2scan_rvv10_gap_without_spin_orbit_coupling_eV": 4.76, "spin_orbit_coupling_included": true, "bare_ionisation_energy_eV": 6.66, "bare_electron_affinity_eV": 0.76}, "film": {"formula": "GeTe", "space_group": "R3m", "lattice_lengths_A": [4.177, 4.177, 10.751], "face": "(11-20)", "cells_in_the_ending": 1, "outer_planes_before_relaxing": "GeTe, GeTe at 2.1 Å", "on_the_relaxed_bare_face": "each element's outermost atom lies at a depth of 0.0 Å for Te and 0.2 Å for Ge", "note": "The lattice lengths are the unstrained crystal's, and the bare levels the strained film's.", "hse06_gap_eV": 0.6, "r2scan_rvv10_gap_without_spin_orbit_coupling_eV": 0.55, "spin_orbit_coupling_included": true, "bare_ionisation_energy_eV": 4.67, "bare_electron_affinity_eV": 4.07}, "fit": "3 cells of GeTe(11-20) on 1 of La₂Hf₂O₇(110), with [1-102] along [1-10], in 81.5 Å² and 176 atoms; the film is strained by +4.9% and −0.1% in the plane and −0.9% along its normal", "values": {"valence_offset_eV": 3.12, "conduction_offset_eV": -2.19, "work_of_separation_J_per_m2": 0.51, "shortest_distance_across_A": 1.84, "interface_dipole_eV": 1.12, "alignment": "straddling (type I), with the lower conduction edge in GeTe and the higher valence edge in GeTe"}, "standard_errors": {}, "definitions": {"valence_offset_eV": "The film's valence edge less the substrate's.", "conduction_offset_eV": "The film's conduction edge less the substrate's.", "work_of_separation_J_per_m2": "The energy to part the interface into two relaxed slabs, with the film still strained.", "shortest_distance_across_A": "The shortest distance between an atom of the substrate and one of the film.", "interface_dipole_eV": "How far joining raises the film's levels against the substrate's, from where a common vacuum level puts them."}, "search": ["the learned potential PET-MAD, with D3's dispersion, relaxed 32 placings, and has a work of separation of 0.52 J/m² for this one", "La₂Hf₂O₇ ends, before relaxing and in one cell of its face, in O₂, LaHf at 0.3 Å, O₂ at 0.7 Å, La₂Hf₂O₆ at 2.2 Å (the cut goes through a plane of O₄, and leaves it partly filled, with O₂)", "GeTe ends, before relaxing and in one cell of its face, in GeTe, GeTe at 2.1 Å"], "other_endings": [], "bonding": "shortest distance across 1.84 Å (Ge–O, the film's atom first); contacts within 1.17 times their covalent radii and 0.7 Å of both atoms' shortest: Ge–O 1.2 per nm² at 1.84 Å, Te–Hf 1.2 per nm² at 2.96 Å, Ge–La 1.2 per nm² at 3.42 Å", "structure": {"cell_A": [[7.592, 0.0, 0.0], [0.0, 10.736, 0.0], [0.0, 0.0, 56.0]], "symbols": "O O La Hf O O La La Hf Hf O O O O O O O O O O La La Hf Hf O O O O La La Hf Hf O O O O O O O O O O La La Hf Hf O O O O La La Hf Hf O O O O O O O O O O La La Hf Hf O O O O La La Hf Hf O O O O O O O O O O La La Hf Hf O O O O La La Hf Hf O O O O O O O O La Hf O O Ge Te Ge Te Ge Te Ge Te Ge Te Ge Te Ge Te Ge Te Ge Te Ge Te Ge Te Ge Te Ge Te Ge Te Ge Te Ge Te Ge Te Ge Te Ge Te Ge Te Ge Te Ge Te Ge Te Ge Te Ge Te Ge Te Ge Te Ge Te Ge Te Ge Te Ge Te Ge Te Ge Te", "substrate_atoms": 110, "positions_from_the_learned_potential_A": [[5.9, 8.11, 6.87], [1.69, 8.11, 6.86], [3.79, 9.57, 7.07], [7.59, 9.23, 7.21], [1.48, 0.01, 7.42], [6.12, 0.01, 7.42], [1.92, 6.7, 8.83], [5.67, 6.7, 8.83], [1.8, 1.2, 9.02], [5.79, 1.2, 9.02], [3.79, 8.3, 8.89], [0.0, 5.51, 8.97], [0.0, 2.12, 8.95], [3.8, 0.72, 8.7], [0.0, 8.55, 9.02], [3.8, 5.18, 8.94], [1.58, 10.7, 10.53], [2.26, 2.7, 10.39], [5.34, 2.7, 10.39], [6.01, 10.7, 10.53], [7.59, 4.04, 10.69], [3.8, 9.26, 10.93], [7.59, 9.32, 10.92], [3.79, 4.1, 10.71], [6.01, 8.07, 11.2], [5.35, 5.36, 11.21], [2.24, 5.36, 11.21], [1.58, 8.07, 11.2], [5.69, 1.34, 12.74], [1.9, 1.34, 12.74], [5.69, 6.71, 12.74], [1.9, 6.71, 12.74], [7.59, 2.68, 12.74], [3.8, 10.74, 12.74], [3.8, 7.57, 12.74], [0.0, 5.85, 12.74], [3.8, 3.16, 12.74], [0.0, 10.26, 12.74], [5.35, 5.37, 14.29], [6.03, 8.05, 14.29], [1.56, 8.05, 14.29], [2.24, 5.37, 14.29], [3.8, 9.39, 14.63], [0.0, 4.03, 14.63], [3.8, 4.03, 14.63], [0.0, 9.39, 14.63], [2.24, 2.68, 14.97], [1.56, 10.74, 14.97], [6.03, 10.74, 14.97], [5.35, 2.68, 14.97], [1.9, 6.71, 16.53], [5.69, 6.71, 16.53], [1.9, 1.34, 16.53], [5.69, 1.34, 16.53], [3.8, 8.05, 16.53], [0.0, 5.37, 16.53], [0.0, 2.2, 16.53], [3.8, 0.48, 16.53], [0.0, 8.53, 16.53], [3.8, 4.89, 16.53], [1.56, 0.0, 18.09], [2.24, 2.68, 18.09], [5.35, 2.68, 18.09], [6.03, 0.0, 18.09], [0.0, 4.03, 18.43], [3.8, 9.39, 18.43], [0.0, 9.39, 18.43], [3.8, 4.03, 18.43], [6.03, 8.05, 18.77], [5.35, 5.37, 18.77], [2.24, 5.37, 18.77], [1.56, 8.05, 18.77], [5.66, 1.42, 20.33], [1.92, 1.41, 20.28], [5.71, 6.67, 20.31], [1.89, 6.67, 20.32], [7.59, 2.71, 20.36], [3.8, 0.01, 20.33], [3.8, 7.56, 20.32], [0.0, 5.86, 20.29], [3.81, 3.19, 20.36], [7.58, 10.28, 20.33], [5.39, 5.36, 21.87], [6.03, 8.06, 21.83], [1.57, 8.06, 21.87], [2.25, 5.36, 21.85], [3.81, 9.22, 22.11], [7.59, 4.04, 22.4], [3.81, 4.11, 22.36], [7.59, 9.33, 22.14], [2.22, 2.75, 22.62], [1.62, 10.71, 22.51], [5.98, 10.71, 22.55], [5.33, 2.7, 22.67], [1.97, 6.71, 24.23], [5.69, 6.68, 24.19], [1.81, 1.27, 23.96], [5.77, 1.2, 24.07], [3.91, 8.32, 24.2], [0.03, 5.5, 24.11], [7.57, 2.13, 24.13], [3.77, 0.92, 24.47], [7.5, 8.53, 24.04], [3.82, 5.18, 24.12], [1.46, 0.04, 25.52], [6.03, 10.57, 25.56], [3.55, 9.72, 26.05], [0.06, 9.32, 25.84], [6.29, 7.81, 26.49], [1.77, 8.19, 26.02], [1.0, 4.73, 48.92], [5.75, 2.71, 49.14], [4.72, 4.53, 47.29], [7.02, 6.34, 47.13], [1.13, 4.54, 44.85], [5.78, 2.7, 44.93], [4.89, 4.37, 42.88], [7.08, 6.29, 42.88], [1.09, 4.37, 40.81], [5.81, 2.71, 40.81], [4.89, 4.37, 38.74], [7.08, 6.29, 38.74], [1.09, 4.37, 36.67], [5.81, 2.71, 36.67], [4.89, 4.37, 34.6], [7.08, 6.29, 34.6], [1.11, 4.55, 32.65], [5.77, 2.69, 32.55], [4.84, 4.45, 30.12], [7.2, 6.06, 30.12], [1.09, 4.56, 28.34], [5.74, 2.62, 28.23], [3.53, 1.15, 48.92], [0.69, 9.86, 49.14], [7.25, 0.95, 47.29], [1.96, 2.77, 47.13], [3.66, 0.96, 44.85], [0.72, 9.85, 44.93], [7.42, 0.79, 42.88], [2.01, 2.71, 42.88], [3.62, 0.79, 40.81], [0.75, 9.87, 40.81], [7.42, 0.79, 38.74], [2.01, 2.71, 38.74], [3.62, 0.79, 36.67], [0.75, 9.87, 36.67], [7.42, 0.79, 34.6], [2.01, 2.71, 34.6], [3.62, 0.92, 32.59], [0.7, 9.87, 32.55], [7.13, 0.97, 30.27], [1.96, 2.74, 30.28], [3.5, 1.12, 28.64], [0.66, 9.77, 28.69], [6.06, 8.31, 48.92], [3.22, 6.28, 49.14], [2.19, 8.11, 47.29], [4.49, 9.92, 47.13], [6.19, 8.12, 44.85], [3.25, 6.28, 44.93], [2.36, 7.95, 42.88], [4.54, 9.87, 42.88], [6.16, 7.95, 40.81], [3.28, 6.29, 40.81], [2.36, 7.95, 38.74], [4.54, 9.87, 38.74], [6.16, 7.95, 36.67], [3.28, 6.29, 36.67], [2.36, 7.95, 34.6], [4.54, 9.87, 34.6], [6.15, 8.19, 32.69], [3.3, 6.22, 32.57], [2.33, 7.94, 30.3], [4.44, 10.03, 30.45], [6.01, 7.98, 28.31], [3.34, 6.26, 28.28]], "relaxed_positions_A": [[5.9, 8.11, 6.87], [1.69, 8.11, 6.86], [3.79, 9.57, 7.07], [7.59, 9.23, 7.21], [1.48, 0.01, 7.42], [6.12, 0.01, 7.42], [1.92, 6.7, 8.83], [5.67, 6.7, 8.83], [1.8, 1.2, 9.02], [5.79, 1.2, 9.02], [3.79, 8.3, 8.89], [0.0, 5.51, 8.97], [0.0, 2.12, 8.95], [3.8, 0.72, 8.7], [0.0, 8.55, 9.02], [3.8, 5.18, 8.94], [1.58, 10.7, 10.53], [2.26, 2.7, 10.39], [5.34, 2.7, 10.39], [6.01, 10.7, 10.53], [7.59, 4.04, 10.69], [3.8, 9.26, 10.93], [7.59, 9.32, 10.92], [3.79, 4.1, 10.71], [6.01, 8.07, 11.2], [5.35, 5.36, 11.21], [2.24, 5.36, 11.21], [1.58, 8.07, 11.2], [5.69, 1.34, 12.74], [1.9, 1.34, 12.74], [5.69, 6.71, 12.74], [1.9, 6.71, 12.74], [7.59, 2.68, 12.74], [3.8, 10.74, 12.74], [3.8, 7.57, 12.74], [0.0, 5.85, 12.74], [3.8, 3.16, 12.74], [0.0, 10.26, 12.74], [5.35, 5.37, 14.29], [6.03, 8.05, 14.29], [1.56, 8.05, 14.29], [2.24, 5.37, 14.29], [3.8, 9.39, 14.63], [0.0, 4.03, 14.63], [3.8, 4.03, 14.63], [0.0, 9.39, 14.63], [2.24, 2.68, 14.97], [1.56, 10.74, 14.97], [6.03, 10.74, 14.97], [5.35, 2.68, 14.97], [1.9, 6.71, 16.53], [5.69, 6.71, 16.53], [1.9, 1.34, 16.53], [5.69, 1.34, 16.53], [3.8, 8.05, 16.53], [0.0, 5.37, 16.53], [0.0, 2.2, 16.53], [3.8, 0.48, 16.53], [0.0, 8.53, 16.53], [3.8, 4.89, 16.53], [1.56, 0.0, 18.09], [2.24, 2.68, 18.09], [5.35, 2.68, 18.09], [6.03, 0.0, 18.09], [0.0, 4.03, 18.43], [3.8, 9.39, 18.43], [0.0, 9.39, 18.43], [3.8, 4.03, 18.43], [6.03, 8.05, 18.77], [5.35, 5.37, 18.77], [2.24, 5.37, 18.77], [1.56, 8.05, 18.77], [5.66, 1.42, 20.33], [1.92, 1.41, 20.3], [5.71, 6.67, 20.31], [1.89, 6.67, 20.32], [7.59, 2.72, 20.36], [3.8, 0.01, 20.33], [3.8, 7.56, 20.32], [0.0, 5.87, 20.29], [3.81, 3.19, 20.35], [7.59, 10.28, 20.33], [5.39, 5.36, 21.88], [6.04, 8.05, 21.83], [1.57, 8.05, 21.88], [2.25, 5.35, 21.85], [3.82, 9.24, 22.13], [7.59, 4.03, 22.4], [3.81, 4.11, 22.37], [7.59, 9.33, 22.14], [2.23, 2.73, 22.62], [1.61, 10.71, 22.53], [5.98, 10.7, 22.54], [5.33, 2.69, 22.66], [1.95, 6.73, 24.19], [5.7, 6.67, 24.21], [1.81, 1.27, 23.97], [5.77, 1.19, 24.06], [3.92, 8.31, 24.21], [0.03, 5.5, 24.11], [7.57, 2.12, 24.12], [3.77, 0.88, 24.43], [7.52, 8.53, 24.04], [3.82, 5.17, 24.12], [1.47, 0.05, 25.55], [6.05, 10.58, 25.55], [3.58, 9.71, 26.05], [0.09, 9.32, 25.85], [6.28, 7.82, 26.5], [1.79, 8.18, 26.02], [0.96, 4.7, 48.9], [5.71, 2.68, 49.12], [4.68, 4.5, 47.27], [6.98, 6.32, 47.11], [1.09, 4.51, 44.83], [5.74, 2.67, 44.92], [4.85, 4.34, 42.86], [7.04, 6.26, 42.86], [1.06, 4.34, 40.79], [5.77, 2.69, 40.79], [4.85, 4.34, 38.72], [7.04, 6.26, 38.72], [1.06, 4.34, 36.65], [5.77, 2.69, 36.65], [4.85, 4.34, 34.58], [7.04, 6.26, 34.58], [1.11, 4.52, 32.65], [5.75, 2.68, 32.56], [4.81, 4.48, 30.19], [7.14, 6.12, 30.2], [1.11, 4.62, 28.47], [5.72, 2.65, 28.31], [3.49, 1.12, 48.9], [0.65, 9.84, 49.12], [7.21, 0.92, 47.27], [1.92, 2.74, 47.11], [3.62, 0.93, 44.83], [0.68, 9.83, 44.92], [7.38, 0.76, 42.86], [1.98, 2.69, 42.86], [3.59, 0.76, 40.79], [0.71, 9.84, 40.79], [7.38, 0.76, 38.72], [1.98, 2.69, 38.72], [3.59, 0.76, 36.65], [0.71, 9.84, 36.65], [7.38, 0.76, 34.58], [1.98, 2.69, 34.58], [3.61, 0.94, 32.61], [0.67, 9.84, 32.56], [7.12, 0.99, 30.32], [1.94, 2.74, 30.37], [3.49, 1.19, 28.65], [0.61, 9.78, 28.73], [6.02, 8.28, 48.9], [3.18, 6.26, 49.12], [2.15, 8.08, 47.27], [4.45, 9.9, 47.11], [6.15, 8.09, 44.83], [3.21, 6.25, 44.92], [2.32, 7.92, 42.86], [4.51, 9.84, 42.86], [6.12, 7.92, 40.79], [3.24, 6.26, 40.79], [2.32, 7.92, 38.72], [4.51, 9.84, 38.72], [6.12, 7.92, 36.65], [3.24, 6.26, 36.65], [2.32, 7.92, 34.58], [4.51, 9.84, 34.58], [6.16, 8.12, 32.65], [3.27, 6.21, 32.57], [2.3, 8.03, 30.35], [4.4, 10.06, 30.44], [6.0, 8.02, 28.3], [3.3, 6.26, 28.39]], "largest_force_eV_per_A": 0.078}, "notes_on_the_results": {"warnings": ["La₂Hf₂O₇'s bare levels, and so the dipole, are those of its partly filled plane, and may be far from a real surface's. So may the line-up, where the crystals hardly bond.", "The comparison with measurements had no search of the whole zone, and took every spin–orbit shift from r²SCAN, so it doesn't test how the edges of GeTe are found here."]}, "run_times": ["structure search with the learned potential PET-MAD and D3 (176 atoms): 365 s on 16 vCPUs (Intel Xeon).", "r²SCAN+rVV10 potentials and edges of a bulk crystal in our DFT code, 2 runs (2 to 22 atoms): 9 to 11 s each on 16 vCPUs (AMD EPYC).", "HSE06 band edges of a bulk crystal in our DFT code (22 atoms): 20 s on 60 vCPUs (AMD EPYC).", "HSE06 band edges of a bulk crystal in our DFT code (2 atoms): 11 s on 16 vCPUs (AMD EPYC).", "r²SCAN+rVV10 relaxation of a slab in our DFT code, 3 runs (66 to 176 atoms): 72 to 477 s each on 16 vCPUs (AMD EPYC, Intel Xeon).", "r²SCAN+rVV10 single point of a slab in our DFT code, 3 runs (66 to 176 atoms): 38 to 462 s each on 16 vCPUs (AMD EPYC).", "HSE06 band edges of La₂Hf₂O₇, at listed points and over the zone, in our DFT code (22 atoms): 41 s on 16 vCPUs (AMD EPYC).", "HSE06 band edges of GeTe, at listed points and over the zone, in our DFT code (2 atoms): 11 s on 16 vCPUs (AMD EPYC).", "HSE06 band edges of GeTe over the zone, without and with spin–orbit coupling, each started from r²SCAN, in our DFT code (2 atoms): 110 s on 16 vCPUs (Intel Xeon)."]}